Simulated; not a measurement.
{"series": "Ordered monolayers: R = octyl; bare Ni(111); 5.50 molecules per nm²", "what_changes": "the head", "about": "These values are gathered from the members' own records, and the series may have further members that aren't given here. A pair of members is compared in the methods that have both. The methods disagree on it if two put it in opposite orders, each by more than any stated margin, and it's otherwise too close to tell if one is within that margin. Signs are counted likewise. A percentage is null where the mean size is within the margin. Agreement between methods doesn't show that they're right.", "quantities": [{"quantity": "the energy of the equation, per molecule, in eV", "methods_and_checks": ["Plane-wave PAW DFT in VASP 6.6.1, at 0 K with no vibrations. rev-vdW-DF2 relaxed the structures, and r²SCAN+rVV10, optB88-vdW and BEEF-vdW are single points on those. These calculations missed our marks against measured monolayers, as their changes of work function are off by 69 to 87%, mostly too negative, and their energies are unchecked. A second, harder search of 55 random layers found a packing over 0.1 eV lower for 3 of them, by up to 0.3 eV (16%). It moved their changes of work function, which depend strongly on the packing, by about 0.14 eV (12%) on average, and by up to 1.6 eV."], "members": [{"member": "R–COOH → RCOO* + ½ H₂", "rev-vdW-DF2": -1.4, "r²SCAN+rVV10": -1.76, "optB88-vdW": -1.8, "BEEF-vdW": -0.92}, {"member": "R–C≡CH → RCC* + ½ H₂", "rev-vdW-DF2": -2.42, "r²SCAN+rVV10": -2.57, "optB88-vdW": -2.54, "BEEF-vdW": -1.59}, {"member": "R–NH₂ → RNH₂*", "note": "Not every molecule has a bond to the face, going by distances.", "rev-vdW-DF2": -1.37, "r²SCAN+rVV10": -1.44, "optB88-vdW": -1.68, "BEEF-vdW": -0.94}, {"member": "R–OH → RO* + ½ H₂", "rev-vdW-DF2": -1.02, "r²SCAN+rVV10": -1.4, "optB88-vdW": -1.35, "BEEF-vdW": -0.52}, {"member": "R–SH → RS* + ½ H₂", "rev-vdW-DF2": -2.28, "r²SCAN+rVV10": -2.43, "optB88-vdW": -2.5, "BEEF-vdW": -1.67}], "agreement": {"margin": 0.1, "all methods": {"on_each_member's_sign": {"agree": 5, "disagree": 0}, "on_each_pair's_order": {"agree": 7, "disagree": 0, "too_close_to_tell": 3}}, "r²SCAN+rVV10 against rev-vdW-DF2": {"on_each_member's_sign": {"agree": 5, "disagree": 0}, "on_each_pair's_order": {"agree": 8, "disagree": 0, "too_close_to_tell": 2}, "mean_difference": -0.222, "mean_absolute_difference_as_percent_of_the_mean_size": 13.1, "mean_absolute_difference_in_changes_between_members_as_percent_of_their_mean_size": 22.4}, "optB88-vdW against rev-vdW-DF2": {"on_each_member's_sign": {"agree": 5, "disagree": 0}, "on_each_pair's_order": {"agree": 8, "disagree": 0, "too_close_to_tell": 2}, "mean_difference": -0.276, "mean_absolute_difference_as_percent_of_the_mean_size": 16.3, "mean_absolute_difference_in_changes_between_members_as_percent_of_their_mean_size": 18.1}, "BEEF-vdW against rev-vdW-DF2": {"on_each_member's_sign": {"agree": 5, "disagree": 0}, "on_each_pair's_order": {"agree": 8, "disagree": 0, "too_close_to_tell": 2}, "mean_difference": 0.57, "mean_absolute_difference_as_percent_of_the_mean_size": 33.6, "mean_absolute_difference_in_changes_between_members_as_percent_of_their_mean_size": 25.1}}}, {"quantity": "the change of work function, in eV", "methods_and_checks": ["Plane-wave PAW DFT in VASP 6.6.1, at 0 K with no vibrations. rev-vdW-DF2 relaxed the structures, and r²SCAN+rVV10, optB88-vdW and BEEF-vdW are single points on those. These calculations missed our marks against measured monolayers, as their changes of work function are off by 69 to 87%, mostly too negative, and their energies are unchecked. A second, harder search of 55 random layers found a packing over 0.1 eV lower for 3 of them, by up to 0.3 eV (16%). It moved their changes of work function, which depend strongly on the packing, by about 0.14 eV (12%) on average, and by up to 1.6 eV."], "members": [{"member": "R–COOH → RCOO* + ½ H₂", "rev-vdW-DF2": -1.55, "r²SCAN+rVV10": -1.4, "optB88-vdW": -1.49, "BEEF-vdW": -1.34}, {"member": "R–C≡CH → RCC* + ½ H₂", "rev-vdW-DF2": -1.53, "r²SCAN+rVV10": -1.28, "optB88-vdW": -1.47, "BEEF-vdW": -1.32}, {"member": "R–NH₂ → RNH₂*", "note": "Not every molecule has a bond to the face, going by distances.", "rev-vdW-DF2": -2.2, "r²SCAN+rVV10": -2.12, "optB88-vdW": -2.18, "BEEF-vdW": -2.1}, {"member": "R–OH → RO* + ½ H₂", "rev-vdW-DF2": -2.22, "r²SCAN+rVV10": -1.92, "optB88-vdW": -2.17, "BEEF-vdW": -2.03}, {"member": "R–SH → RS* + ½ H₂", "rev-vdW-DF2": -1.84, "r²SCAN+rVV10": -1.66, "optB88-vdW": -1.77, "BEEF-vdW": -1.63}], "agreement": {"margin": 0.3, "all methods": {"on_each_member's_sign": {"agree": 5, "disagree": 0}, "on_each_pair's_order": {"agree": 5, "disagree": 0, "too_close_to_tell": 5}}, "r²SCAN+rVV10 against rev-vdW-DF2": {"on_each_member's_sign": {"agree": 5, "disagree": 0}, "on_each_pair's_order": {"agree": 6, "disagree": 0, "too_close_to_tell": 4}, "mean_difference": 0.192, "mean_absolute_difference_as_percent_of_the_mean_size": 10.3, "mean_absolute_difference_in_changes_between_members_as_percent_of_their_mean_size": 26.6}, "optB88-vdW against rev-vdW-DF2": {"on_each_member's_sign": {"agree": 5, "disagree": 0}, "on_each_pair's_order": {"agree": 6, "disagree": 0, "too_close_to_tell": 4}, "mean_difference": 0.052, "mean_absolute_difference_as_percent_of_the_mean_size": 2.8, "mean_absolute_difference_in_changes_between_members_as_percent_of_their_mean_size": 5.4}, "BEEF-vdW against rev-vdW-DF2": {"on_each_member's_sign": {"agree": 5, "disagree": 0}, "on_each_pair's_order": {"agree": 7, "disagree": 0, "too_close_to_tell": 3}, "mean_difference": 0.184, "mean_absolute_difference_as_percent_of_the_mean_size": 9.9, "mean_absolute_difference_in_changes_between_members_as_percent_of_their_mean_size": 11.8}}}]}